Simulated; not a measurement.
{"formula": "Gd5Y11O24", "space_group": "P1", "property": "refractive index and optical absorption", "method": {"name": "r²SCAN by independent particles, moved to HSE06's gap, without excitons, local fields, phonons or spin–orbit coupling", "program": "dft", "known_error": "We have no test on magnets, and in our tests on 54 other crystals with direct gaps over 1.2 eV, it missed the refractive index measured below the gap by 3% on average."}, "notes": ["In a magnet one shift for all transitions is crude, and those within an ion's own shell, which colour many such crystals, are missing. r²SCAN misplaces the f levels of Gd, so the transitions from or to them are unreliable.", "The remaining notes are on the crystal's structure and ground state.", "The gap in r²SCAN is typically 20 to 30% too narrow, by our tests.", "r²SCAN can choose the wrong magnetic order, or give one to a crystal that really has none."], "caution": "The crystal's structure or ground state is in some doubt; see the notes after the results.", "values": {"refractive_index_at_long_wavelengths": 1.91, "electronic_permittivity": 3.64, "refractive_index_at_589_nm": 1.94, "birefringence_at_long_wavelengths": 0.0, "birefringence_at_589_nm": 0.0, "abbe_number": 43, "onset_of_direct_absorption_at_1_per_μm_eV": 5.55, "onset_above_band_gap_eV": 0.12, "onset_of_direct_absorption_at_10_per_μm_eV": 6.31, "direct_absorption_at_589_nm_per_μm": 0, "efficiency_of_an_ideal_solar_cell_0.5_μm_thick_by_direct_absorption_percent": 0.0}, "structure": {"cell": {"a": 9.228, "b": 9.244, "c": 9.245, "alpha": 109.54, "beta": 109.39, "gamma": 109.44}, "sites": [["Gd", "1a", 0, 0, 0], ["Gd", "1a", 0.0315, 0.749, 0.2183], ["Gd", "1a", 0.3143, 0.7803, 0.0315], ["Gd", "1a", 0.7489, 0.2802, 0.9668], ["Gd", "1a", 0.8125, 0.7807, 0.5308], ["Y", "1a", 0.0319, 0.2493, 0.716], ["Y", "1a", 0.065, 0.5633, 0.5007], ["Y", "1a", 0.2503, 0.2829, 0.4686], ["Y", "1a", 0.2818, 0.0312, 0.7486], ["Y", "1a", 0.283, 0.5313, 0.2512], ["Y", "1a", 0.4971, 0.4965, 0.9981], ["Y", "1a", 0.5307, 0.8125, 0.7818], ["Y", "1a", 0.5318, 0.3134, 0.2823], ["Y", "1a", 0.5645, 0.0647, 0.4996], ["Y", "1a", 0.7793, 0.5295, 0.7479], ["Y", "1a", 0.782, 0.032, 0.2505], ["O", "1a", 0.011, 0.3024, 0.4891], ["O", "1a", 0.0134, 0.488, 0.2212], ["O", "1a", 0.0224, 0.0033, 0.2646], ["O", "1a", 0.0449, 0.8022, 0.4822], ["O", "1a", 0.0487, 0.7673, 0.9748], ["O", "1a", 0.055, 0.0452, 0.7913], ["O", "1a", 0.2385, 0.4962, 0.9794], ["O", "1a", 0.2532, 0.2635, 0.2114], ["O", "1a", 0.2717, 0.7927, 0.7793], ["O", "1a", 0.2926, 0.2701, 0.7174], ["O", "1a", 0.3157, 0.8015, 0.2938], ["O", "1a", 0.3243, 0.5628, 0.5211], ["O", "1a", 0.5089, 0.0179, 0.7049], ["O", "1a", 0.5105, 0.2914, 0.5208], ["O", "1a", 0.5167, 0.2577, 0.0189], ["O", "1a", 0.5449, 0.0649, 0.2408], ["O", "1a", 0.5501, 0.5704, 0.2779], ["O", "1a", 0.5549, 0.7594, 0.0105], ["O", "1a", 0.7365, 0.7567, 0.7376], ["O", "1a", 0.7474, 0.5405, 0.9865], ["O", "1a", 0.7709, 0.9916, 0.4775], ["O", "1a", 0.7888, 0.0697, 0.0213], ["O", "1a", 0.8123, 0.5172, 0.5094], ["O", "1a", 0.8236, 0.3031, 0.7574]], "relaxed_in": "r²SCAN", "starting_structure": "a guess, made by putting other elements into another crystal's structure, and relaxing or resizing it with learned potentials"}, "ground_state": {"method": "r²SCAN", "program": "dft", "energy_above_hull_meV_per_atom": 1, "magnetic_order": "ferrimagnetic", "kind_of_order_is_decided_in_this_method": false}, "notes_on_the_results": {"notes": ["Every transition is moved up by 1.11 eV, which makes the least direct gap 5.48 eV, as in HSE06. The band gap in HSE06 is 5.43 eV, and without a phonon or the flip of a spin nothing is absorbed between the two.", "The transition across r²SCAN's least direct gap, at Γ, is allowed: its Kane energy 2|p|²/m is 1.83 eV, as a mean over polarisations. That is summed over the 3 transitions within about 0.03 eV of the lowest. Another strong transition lies only 0.09 eV higher, and isn't counted.", "The polarisations' onsets lie close together: their spread, from where one reaches 1 per μm to where all do, is 0.04 eV.", "Up to 12 eV, the mean ε₂, smoothed, has a peak of 5.3 at 11.2 eV.", "The onsets share the error of HSE06's gap. In our tests on crystals other than halides to which it gave 4 to 6 eV, HSE06 missed 14 measured band gaps by 0.4 eV on average, nearly always too narrow, and 28 edges of absorption by as much, either way.", "The remaining notes are on the crystal's structure and ground state.", "The magnetic order is undecided, since the lowest states are too close to rank with confidence.", "The gap depends on the order: in r²SCAN and on the same k-points, another state, with opposed spins and no net moment, has a gap that is 0.05 eV wider."]}, "run_times": {"this_property": ["HSE06 single point with band energies (40 atoms, 2×2×2 k-mesh, bands at 1 k-point, spin-polarised): 76 s on 32 vCPUs (AMD EPYC).", "r²SCAN single point with independent-particle optics, 2 runs (40 atoms, 4×4×4 k-mesh, spin-polarised): 7.5 min (1 k-point for the optics, 186 empty bands) and 64 min (241 empty bands) on 16 vCPUs (AMD EPYC).", "Together these used 20 vCPU-hours."]}}